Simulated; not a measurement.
{"material": "amorphous Si₈₅Ta₁₅ oxynitride with 26% N", "family": "silicate, aluminate and oxynitride glasses", "design": {"Al": 0, "Mg": 0, "Sr": 0, "La": 0, "Y": 0, "Sc": 0, "Ta": 15, "Ti": 0, "nitrogen": 26}, "nominal_atomic_percent": {"Si": 29.97, "Ta": 5.29, "O": 47.91, "N": 16.83}, "method": "One small cell of this glass, which a learned potential quenched from the melt. r²SCAN in the DFT code relaxed the atoms without spin, in a cell whose volume the potential had set, and HSE06 was run on the result. A gap lies between a cell's highest filled and lowest empty levels at Γ, so tail and defect states count. The formation energy is from the elements' crystals and O₂ and N₂ molecules, with no correction. The quench is many orders of magnitude faster than any real melt's, and the glass has no hydrogen or pores, so a deposited film may be denser or lighter. This composition may crystallise, unmix or lose nitrogen when it is really melted.", "check_against_measurements": "None of these values has been checked against measurements.", "atoms_in_the_cell": {"N": 14, "O": 39, "Si": 25, "Ta": 4}, "shows_crystalline_order": false, "formation_energy_ev_per_atom": -2.366, "r2scan_gap_ev": 2.214, "hse06_gap_ev": 3.241, "relaxation": {"converged": true, "steps": 7, "energy_change_ev": -0.144, "largest_force_left_ev_per_angstrom": 0.028}, "structure_from_the_learned_potential": {"cubic_cell_side_angstrom": 10.474, "positions_angstrom": {"N": [[3.585, 7.982, 1.799], [8.81, 3.047, 0.007], [1.479, 0.664, 5.291], [4.083, 5.016, 1.671], [4.947, 7.4, 7.503], [2.968, 0.209, 2.836], [4.603, 1.268, 4.934], [4.807, 7.087, 10.288], [8.85, 3.078, 8.09], [4.406, 10.444, 0.391], [9.528, 8.505, 10.038], [6.338, 9.766, 6.136], [3.723, 3.409, 9.686], [2.246, 1.496, 8.244]], "O": [[2.68, 7.777, 8.83], [3.671, 9.686, 6.865], [8.682, 10.077, 1.722], [0.881, 3.509, 9.491], [4.216, 2.46, 1.788], [9.798, 0.697, 9.686], [8.192, 6.479, 4.144], [3.177, 5.284, 7.737], [1.588, 9.473, 0.012], [0.312, 6.302, 4.664], [9.718, 2.189, 5.756], [6.962, 0.181, 3.696], [9.251, 10.099, 5.765], [4.716, 9.149, 4.067], [9.377, 6.771, 6.73], [6.839, 9.112, 0.308], [5.109, 3.904, 4.523], [2.185, 1.664, 0.528], [2.128, 8.248, 3.985], [8.839, 4.522, 5.677], [4.583, 3.122, 6.996], [7.694, 2.151, 2.25], [2.294, 7.195, 6.295], [2.78, 5.659, 4.17], [7.267, 6.735, 9.143], [7.001, 2.634, 5.921], [7.977, 4.799, 2.079], [0.65, 9.562, 8.055], [5.581, 4.996, 8.578], [6.03, 6.624, 2.449], [2.522, 2.748, 3.879], [8.014, 0.791, 7.778], [5.443, 9.711, 8.72], [8.102, 8.684, 7.692], [6.199, 3.663, 0.589], [6.982, 1.143, 9.974], [9.744, 5.536, 9.217], [8.37, 7.419, 1.693], [9.658, 0.903, 3.56]], "Si": [[5.385, 2.688, 5.644], [8.453, 1.648, 9.194], [5.673, 6.592, 8.901], [4.257, 4.145, 8.219], [9.286, 6.022, 5.286], [5.997, 10.342, 10.116], [7.706, 3.423, 1.209], [8.358, 8.781, 0.819], [1.824, 6.867, 4.783], [7.962, 10.002, 6.802], [2.18, 2.519, 9.589], [0.157, 9.767, 9.633], [9.751, 3.894, 9.328], [4.71, 6.654, 1.464], [3.254, 6.909, 7.563], [8.228, 0.724, 2.796], [8.542, 3.101, 6.412], [4.603, 3.671, 0.676], [3.429, 1.026, 1.369], [3.343, 8.994, 3.175], [5.176, 9.108, 7.24], [7.641, 6.305, 2.609], [5.675, 10.352, 4.658], [2.882, 1.182, 4.291], [10.174, 0.818, 5.081]], "Ta": [[8.962, 7.207, 8.568], [3.637, 4.193, 3.423], [2.012, 0.081, 7.153], [3.384, 8.68, 10.427]]}}, "structure_relaxed_by_dft": {"cubic_cell_side_angstrom": 10.474, "positions_angstrom": {"N": [[3.589, 7.957, 1.818], [8.826, 3.04, 0.024], [1.482, 0.653, 5.291], [4.091, 4.999, 1.664], [4.966, 7.39, 7.505], [2.96, 0.207, 2.829], [4.587, 1.26, 4.931], [4.805, 7.095, 10.3], [8.825, 3.08, 8.096], [4.375, 10.432, 0.374], [9.506, 8.513, 10.031], [6.34, 9.776, 6.129], [3.718, 3.391, 9.67], [2.253, 1.443, 8.255]], "O": [[2.706, 7.8, 8.823], [3.693, 9.65, 6.859], [8.691, 10.11, 1.713], [0.874, 3.494, 9.452], [4.216, 2.451, 1.774], [9.804, 0.709, 9.664], [8.21, 6.476, 4.149], [3.198, 5.297, 7.758], [1.582, 9.502, 10.472], [0.324, 6.298, 4.667], [9.733, 2.17, 5.792], [6.953, 0.184, 3.682], [9.241, 10.099, 5.732], [4.715, 9.143, 4.057], [9.384, 6.756, 6.735], [6.828, 9.127, 0.348], [5.091, 3.883, 4.498], [2.159, 1.676, 0.527], [2.138, 8.255, 4.005], [8.86, 4.506, 5.668], [4.598, 3.153, 6.989], [7.661, 2.172, 2.265], [2.292, 7.192, 6.312], [2.799, 5.681, 4.182], [7.257, 6.757, 9.179], [6.997, 2.639, 5.904], [7.999, 4.819, 2.062], [0.636, 9.545, 8.048], [5.601, 4.99, 8.617], [6.037, 6.62, 2.456], [2.528, 2.744, 3.842], [8.018, 0.774, 7.774], [5.487, 9.7, 8.718], [8.105, 8.673, 7.666], [6.203, 3.675, 0.593], [6.974, 1.147, 9.976], [9.701, 5.529, 9.21], [8.37, 7.446, 1.721], [9.647, 0.947, 3.555]], "Si": [[5.388, 2.684, 5.646], [8.444, 1.664, 9.187], [5.664, 6.594, 8.911], [4.273, 4.157, 8.227], [9.29, 6.015, 5.302], [5.999, 10.34, 10.12], [7.724, 3.428, 1.211], [8.351, 8.797, 0.835], [1.823, 6.874, 4.803], [7.971, 9.998, 6.789], [2.161, 2.509, 9.577], [0.131, 9.775, 9.619], [9.73, 3.892, 9.324], [4.727, 6.646, 1.467], [3.272, 6.916, 7.573], [8.222, 0.751, 2.791], [8.558, 3.091, 6.42], [4.608, 3.654, 0.663], [3.409, 1.028, 1.354], [3.343, 8.995, 3.173], [5.199, 9.105, 7.246], [7.655, 6.307, 2.615], [5.678, 10.344, 4.65], [2.86, 1.184, 4.291], [10.172, 0.818, 5.071]], "Ta": [[8.942, 7.203, 8.571], [3.625, 4.212, 3.417], [2.017, 0.037, 7.16], [3.35, 8.68, 10.452]]}}, "run_times": ["a learned potential's quench at 7 K/ps in LAMMPS, 4 melts to a run, 4 runs (397 to 400 atoms): 4,427 to 5,176 s each on 4 vCPUs (AMD EPYC).", "a learned potential's quench of 6 small cells in LAMMPS (82 atoms): 240 s on 4 vCPUs (AMD EPYC).", "r²SCAN relaxation, 6 runs (80 to 82 atoms): 19 to 70 s each on 16 vCPUs (AMD EPYC, Intel Xeon).", "r²SCAN single point, 6 runs (80 to 82 atoms): 9 to 12 s each on 16 vCPUs (AMD EPYC, Intel Xeon).", "HSE06 single point, 6 runs (80 to 82 atoms): 15 to 37 s each on 16 vCPUs (AMD EPYC, Intel Xeon)."]}